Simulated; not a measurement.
{"formula": "LaAgGa3", "space_group": "I-4m2", "property": "Bader charges", "method": {"name": "r²SCAN, with Bader's analysis of the density", "program": "our DFT code", "known_error": "In our tests on over 100 crystals, our DFT code's and VASP's mean charges of an element differed by 0.01 e in the median, and by about 0.3 e at most, in perchlorates, where our DFT code's match a calculation with all the electrons."}, "notes": ["Sites are numbered by element in the order of the structure's list, and are given only where an element's atoms differ by 0.05 e or more.", "A Bader charge is not an oxidation state: in a salt it's usually smaller, and in an alloy it also counts how the atoms share the space.", "Our own script averages the atoms' charges, and gives any maximum of the density on a bond between two like atoms of a non-metal or metalloid to those atoms.", "Electrons between the atoms, as in an electride, count as an atom's unless the density has a maximum there."], "caution": "The crystal's structure or ground state is in some doubt; see the notes after the results.", "structure": {"cell": {"a": 4.338, "c": 10.858}, "sites": [["La", "2a", 0, 0, 0], ["Ag", "2c", 0, 0.5, 0.25], ["Ga", "2d", 0, 0.5, 0.75], ["Ga", "4e", 0, 0, 0.3856]], "relaxed_in": "r²SCAN", "starting_structure": "a guess, made by putting other elements into another crystal's structure, and relaxing or resizing it with learned potentials"}, "values": {"mean_charges_e": {"La": 1.48, "Ag": -0.57, "Ga": -0.3}, "charges_of_unlike_sites_e": {"Ga1": -0.18, "Ga2": -0.37}, "mean_basin_volumes_Å3": {"La": 23.2, "Ag": 21.3, "Ga": 19.2}}, "ground_state": {"method": "r²SCAN", "program": "our DFT code", "energy_above_hull_meV_per_atom": 0, "magnetic_order": "none"}, "notes_on_the_results": {"notes": ["The remaining notes are on the crystal's structure and ground state.", "Learned potentials relaxed some other structures of this formula and put them higher, and DFT didn't calculate them, so one may still be lower."]}, "run_times": {"this_property": ["Our DFT code, r²SCAN single point with Bader charges (5 atoms, 864 k-points): 21 s on 4 vCPUs (AMD EPYC)."]}}